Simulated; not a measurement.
{"property": "how strain changes a point defect's energies", "host": "polar Hf0.5Zr0.5O2 with its cations ordered", "formula": "HfZrO4", "defect": "an interstitial N", "symbol": "N_i", "method": "Plane-wave PAW DFT in our DFT code, in a supercell of 144 sites with one k-point away from Γ, Gaussian smearing of 0.01 eV and no symmetry, at 0 K and without vibrations, dispersion or spin–orbit coupling. Each charge starts from its own lowest site, structure and spin, which a search of many sites, rebonded shapes and random moves had found in r²SCAN and HSE06, without strain. HSE06 relaxed the atoms to 0.005 eV/Å without strain, and to 0.01 at each strain of the series. DD-r²SCAN and r²SCAN each moved the atoms again, without strain. Each method has its own lattice and elastic constants, and its cutoff's middle is 510 eV in HSE06, 570 eV in DD-r²SCAN and 570 eV in r²SCAN. DD-r²SCAN is a dielectric-dependent global hybrid on r²SCAN, whose 20.5% of exact exchange is the inverse of r²SCAN's optical permittivity. Each relaxed cell was searched for lower electronic states, with an open shell's net spin held. A strained one starts from the unstrained structure and magnetic order, so another form may come lower under strain. Dipoles come from the stress less the perfect supercell's, averaged over the defect's own symmetry. Charged formation energies have Kumagai and Oba's correction, with r²SCAN's static permittivity and its slope in the strain. Their dipoles take the band edge's own slope, in place of the program's estimated offset.", "known_error": "Against measurements, and as a share of their mean size, HSE06 missed the volumes of 12 dopants in Si, Ge, GaAs and diamond by 20% on average, the pressure shifts of 16 levels in Si, Ge, GaAs and InP by 19%, and the traceless dipoles of 6 defects in Si and diamond by 26%, with every clear sign right. Most of those levels' shifts are largely the band's own. No other host was checked, and so no oxide or nitride.", "definitions": "Strain and stress are positive in tension. The conventional cell's a lies along x and its b in the plane of x and y, and tensors are listed as xx, yy, zz, yz, xz and xy. The elastic dipole is minus the formation energy's slope in the strain, with the atoms' chemical potentials fixed. The relaxation volume is that energy's slope in the pressure, where 1 Å³ is 6.24 meV/GPa. It's the crystal's change of volume at a fixed number of sites. An atom's listed neighbours are only its nearest, and may leave out bonds that are over about a tenth longer. A charged defect's values depend on where its electrons go, and have the Fermi level tied to the valence band's top unless they name the conduction band. Where a strain splits either edge, dipoles and slopes take its mean, while the series takes the highest valence state and the lowest conduction one. Under biaxial strain the crystal is a film on the named plane with a free face, and under uniaxial stress a bar along the named direction with free sides, both by linear elasticity. The values hold only for the printed form and its copies under the host's symmetry. Any form on an unlike site or along an unlike bond wasn't strained, though it can lie close in energy and have slopes of the other sign.", "notes": ["At the charge -3: The search met a lower arrangement of the same atoms, as another defect or with the host rebuilt, so this one is only metastable.", "By the search it can also take the charge +1, +2, +3 and +5, at which it wasn't strained.", "All the methods share a supercell and k-point that needn't have the host's symmetry. Where an unpaired electron has nearly equal orbitals to choose from, that can pick one or turn the dipole.", "At a biaxial strain of -2% in HSE06, the charge -3 may have changed its form, as an atom moved 0.67 Å and its energy is 90 meV lower than the stresses account for."], "host_crystal": {"space_group": "Pc", "a_b_c_Å": {"HSE06": [5.256, 5.046, 5.072], "DD-r²SCAN": [5.242, 5.034, 5.059], "r²SCAN": [5.265, 5.051, 5.078]}, "β_in_HSE06_degrees": 90.2, "volume_per_atom_Å3": {"HSE06": 11.21, "DD-r²SCAN": 11.13, "r²SCAN": 11.25}, "bulk_modulus_GPa": {"HSE06": 215, "DD-r²SCAN": 227, "r²SCAN": 214}, "elastic_constants_in_HSE06_GPa": {"C11": 370, "C12": 141, "C13": 105, "C22": 415, "C23": 132, "C25": 3, "C33": 406, "C35": 3, "C44": 95, "C46": -2, "C55": 88, "C66": 130}, "band_gap_eV": {"HSE06": 5.63, "DD-r²SCAN": 6.36, "r²SCAN": 4.47}, "gap_under_pressure_meV_per_GPa": {"HSE06": 10.9, "DD-r²SCAN": 13.5, "r²SCAN": 13.0}, "dipole_to_add_per_unit_charge_for_the_conduction_band_in_HSE06_eV": [-0.3, 3.6, 4.3, 0.0, 0.6, 0.0]}, "states": [{"charge": 0, "net_spin_μB": 1, "structure_in_HSE06": {"point_group_within_0.04_Å": "1", "in_words": "One N has 1 O at 1.33 Å, 1 Hf at 2.11 Å and 1 Zr at 2.12 Å, and lies 0.66 Å from a site of O, which in the perfect crystal has 3 neighbours at a mean 2.10 Å. One O has 1 N at 1.33 Å and 2 Zr at 2.10 to 2.16 Å, and lies 0.75 Å from a site of O, which in the perfect crystal has 3 neighbours at a mean 2.10 Å. The largest moments, in μB, are 0.60 on N and 0.20 on O.", "nearest_atoms_Å": ["O 0.11 -0.21 0.62", "N -0.11 0.21 -0.62", "Zr -0.76 1.70 0.74", "Hf -0.41 -1.23 -2.14", "Zr 2.03 -1.19 0.69"]}, "Bader_charges_and_volumes_in_HSE06": "N -0.49 e and 9.6 Å³; O -0.85 e and 9.5 Å³; the perfect host's Hf +2.78 e and 9.7 Å³; the perfect host's O -1.38 e and 11.9 Å³; the perfect host's Zr +2.74 e and 9.8 Å³", "elastic_dipole_eV": {"HSE06": [7.9, 7.5, 14.7, 4.8, 2.0, -3.7], "DD-r²SCAN": [7.8, 7.3, 14.6, 5.1, 2.1, -3.9], "r²SCAN": [7.5, 7.2, 14.2, 4.9, 2.0, -3.6]}, "relaxation_volume_Å3": {"HSE06": 7.5, "DD-r²SCAN": 7.1, "r²SCAN": 7.3}, "slopes_of_the_formation_energy": {"meV_per_%_of_biaxial_strain": {"(0 0 1)": {"HSE06": -67, "DD-r²SCAN": -64, "r²SCAN": -61}}, "meV_per_%_of_strain_under_uniaxial_stress": {"[1 0 0]": {"HSE06": -33, "DD-r²SCAN": -31, "r²SCAN": -29}}}}, {"charge": -1, "net_spin_μB": 0, "structure_in_HSE06": {"point_group_within_0.1_Å": "1", "in_words": "One N has 1 O at 1.45 Å, 2 Zr at 2.08 to 2.18 Å and 1 Hf at 2.15 Å, and lies 0.29 Å from a site of O, which in the perfect crystal has 3 neighbours at a mean 2.10 Å. One O lies between the sites, with 1 N at 1.45 Å and 2 Zr at 2.20 to 2.23 Å.", "nearest_atoms_Å": ["O -0.30 -0.34 0.56", "N 0.30 0.34 -0.56", "Zr -0.68 1.83 0.51", "Hf -0.34 -0.83 -2.25", "Zr 1.88 -0.78 0.43"]}, "Bader_charges_and_volumes_in_HSE06": "N -0.96 e and 10.4 Å³; O -0.94 e and 8.8 Å³", "elastic_dipole_eV": {"HSE06": [3.7, 6.5, 10.1, 3.1, 0.5, -0.5], "DD-r²SCAN": [4.1, 6.8, 10.5, 3.1, 0.6, -0.5], "r²SCAN": [3.8, 6.5, 10.4, 3.0, 0.6, -0.5]}, "relaxation_volume_Å3": {"HSE06": 5.0, "DD-r²SCAN": 5.0, "r²SCAN": 5.1}, "relaxation_volume_with_the_Fermi_level_at_the_conduction_band_Å3": {"HSE06": 3.2, "DD-r²SCAN": 2.9, "r²SCAN": 3.0}, "slopes_of_the_formation_energy": {"meV_per_%_of_biaxial_strain": {"(0 0 1)": {"HSE06": -43, "DD-r²SCAN": -46, "r²SCAN": -40}}, "meV_per_%_of_strain_under_uniaxial_stress": {"[1 0 0]": {"HSE06": -2, "DD-r²SCAN": -2, "r²SCAN": -1}}}}, {"charge": -3, "net_spin_μB": 0, "structure_in_HSE06": {"point_group_within_0.1_Å": "1", "in_words": "One N has 2 Hf at 2.07 to 2.13 Å, 2 Zr at 2.10 to 2.23 Å and 3 O at 2.31 to 2.46 Å, and lies 0.84 Å from a site of O, which in the perfect crystal has 3 neighbours at a mean 2.10 Å. One O lies between the sites, with 1 Hf at 2.06 Å, 2 Zr at 2.10 to 2.11 Å, 1 N at 2.31 Å and 3 O at 2.38 to 2.41 Å. The host's other largest moves are O by 0.38 Å, O by 0.35 Å and Hf by 0.32 Å.", "nearest_atoms_Å": ["O -0.46 0.55 0.90", "N 0.46 -0.55 -0.90", "Hf -0.48 0.92 2.93", "Hf -0.39 0.84 -2.19", "Zr -0.77 -1.51 0.49", "Zr 1.57 0.81 0.47", "Hf 2.00 -1.60 -1.93", "O -2.19 2.03 1.69", "O 0.66 2.47 1.74", "O -1.35 -0.92 2.56", "O 1.23 -0.16 -3.20", "O 2.81 -0.74 -0.17"]}, "Bader_charges_and_volumes_in_HSE06": "N -1.69 e and 11.9 Å³; O -1.31 e and 9.6 Å³", "elastic_dipole_eV": {"HSE06": [7.8, 17.5, 25.3, -2.5, -0.4, -1.9], "DD-r²SCAN": [6.9, 17.6, 26.4, -2.9, -0.3, -2.1], "r²SCAN": [6.5, 16.5, 25.6, -2.7, -0.3, -2.0]}, "relaxation_volume_Å3": {"HSE06": 12.3, "DD-r²SCAN": 11.9, "r²SCAN": 12.0}, "relaxation_volume_with_the_Fermi_level_at_the_conduction_band_Å3": {"HSE06": 7.1, "DD-r²SCAN": 5.5, "r²SCAN": 5.8}, "slopes_of_the_formation_energy": {"meV_per_%_of_biaxial_strain": {"(0 0 1)": {"HSE06": -105, "DD-r²SCAN": -87, "r²SCAN": -77}}, "meV_per_%_of_strain_under_uniaxial_stress": {"[1 0 0]": {"HSE06": 14, "DD-r²SCAN": 30, "r²SCAN": 29}}}}], "levels": [{"transition": "(0/-1)", "above_the_valence_band_eV": {"HSE06": 2.66, "DD-r²SCAN": 3.03, "r²SCAN": 1.87}, "growth_of_its_distance_from_the_valence_band_meV_per_GPa": {"HSE06": -16, "DD-r²SCAN": -13, "r²SCAN": -13}, "growth_of_its_distance_from_the_conduction_band_meV_per_GPa": {"HSE06": 27, "DD-r²SCAN": 26, "r²SCAN": 26}}, {"transition": "(-1/-3)", "above_the_valence_band_eV": {"HSE06": 3.51, "DD-r²SCAN": 3.88, "r²SCAN": 2.66}, "growth_of_its_distance_from_the_valence_band_meV_per_GPa": {"HSE06": 23, "DD-r²SCAN": 22, "r²SCAN": 21}, "growth_of_its_distance_from_the_conduction_band_meV_per_GPa": {"HSE06": -12, "DD-r²SCAN": -8, "r²SCAN": -8}}], "agreement_of_the_methods": "Each of the defect's volumes and slopes has 3 methods. Of the 14 that aren't close to zero, they agree on every sign, and their range is a median 11% of the largest size. They agree on the order of the charges' volumes. With r²SCAN in VASP at 600 eV, on the same lattice, elastic constants and k-points, the relaxation volume of the charge 0 is 7.3 Å³ against 7.3, which differs by 0% of the host's volume per atom. Its dipole's components change by up to 0.1 eV and its principal values by 0.1, of at most 16.7.", "series_in_HSE06": {"hydrostatic_pressure": {"volume_change_%": [-1.5, 0.0, 1.5], "pressure_GPa": [3.38, 0.0, -3.06], "band_gap_eV": [5.668, 5.627, 5.598], "charge_0": {"change_in_formation_energy_meV": [151, 0, -150], "mean_distance_from_N_to_its_1_nearest_O_Å": [1.329, 1.329, 1.329]}, "charge_-1": {"change_in_formation_energy_meV": [104, 0, -95], "mean_distance_from_N_to_its_1_nearest_O_Å": [1.445, 1.448, 1.45]}, "charge_-3": {"change_in_formation_energy_meV": [245, 0, -247], "mean_distance_from_N_to_its_2_nearest_Hf_Å": [2.086, 2.101, 2.114]}, "(0/-1)_above_the_valence_band_eV": [2.61, 2.656, 2.711], "(-1/-3)_above_the_valence_band_eV": [3.581, 3.511, 3.435]}, "biaxial_strain_on_(0 0 1)": {"strain_%": [-2.0, -1.0, 0.0, 1.0, 2.0], "stress_GPa": [-10.21, -4.89, 0.0, 4.36, 8.01], "volume_change_per_unit_strain": 1.42, "band_gap_eV": [5.648, 5.638, 5.627, 5.625, 5.643], "rise_of_the_valence_top_beyond_its_mean_slope_meV": [0, -1, 0, -4, -19], "charge_0": {"change_in_formation_energy_meV": [131, 67, 0, -65, -123], "mean_distance_from_N_to_its_1_nearest_O_Å": [1.33, 1.329, 1.329, 1.328, 1.328]}, "charge_-1": {"change_in_formation_energy_meV": [76, 42, 0, -41, -77], "mean_distance_from_N_to_its_1_nearest_O_Å": [1.444, 1.445, 1.448, 1.45, 1.454]}, "charge_-3": {"change_in_formation_energy_meV": [-82, 75, 0, -125, -278], "mean_distance_from_N_to_its_2_nearest_Hf_Å": [2.071, 2.079, 2.101, 2.119, 2.125]}, "(0/-1)_above_the_valence_band_eV": [2.601, 2.631, 2.656, 2.679, 2.701], "(-1/-3)_above_the_valence_band_eV": [3.432, 3.528, 3.511, 3.469, 3.411]}, "uniaxial_stress_along_[1 0 0]": {"strain_%": [-1.0, 0.0, 1.0], "stress_GPa": [-3.24, 0.0, 2.98], "volume_change_per_unit_strain": 0.55, "band_gap_eV": [5.607, 5.627, 5.648], "charge_0": {"change_in_formation_energy_meV": [33, 0, -33], "mean_distance_from_N_to_its_1_nearest_O_Å": [1.329, 1.329, 1.329]}, "charge_-1": {"change_in_formation_energy_meV": [0, 0, -3], "mean_distance_from_N_to_its_1_nearest_O_Å": [1.446, 1.448, 1.449]}, "charge_-3": {"change_in_formation_energy_meV": [-31, 0, -1], "mean_distance_from_N_to_its_2_nearest_Hf_Å": [2.088, 2.101, 2.114]}, "(0/-1)_above_the_valence_band_eV": [2.623, 2.656, 2.685], "(-1/-3)_above_the_valence_band_eV": [3.496, 3.511, 3.512]}}, "run_times": ["HSE06 relaxation and search for lower states of the perfect supercell, in our DFT code (144 atoms): 38 s on one H100.", "HSE06 relaxation and search for lower states, in our DFT code, 4 runs (145 atoms): 33 to 49 s each on one H200.", "HSE06 relaxations and searches for lower states under strain of the perfect supercell, in our DFT code, 2 runs (144 atoms): 71 to 140 s each on one H200.", "HSE06 relaxations and searches for lower states under strain of the perfect supercell, in our DFT code (144 atoms): 72 s on one H100.", "HSE06 relaxations and searches for lower states under strain, in our DFT code, 3 runs (145 atoms): 205 to 264 s each on one H200.", "DD-r²SCAN relaxation and search for lower states of the perfect supercell, in our DFT code (144 atoms): 51 s on one H100.", "DD-r²SCAN relaxation and search for lower states, in our DFT code, 3 runs (145 atoms): 45 to 48 s each on one H200.", "r²SCAN relaxation and search for lower states of the perfect supercell, in our DFT code (144 atoms): 185 s on 8 vCPUs (AMD EPYC).", "r²SCAN relaxation and search for lower states, in our DFT code, 3 runs (145 atoms): 440 to 569 s each on 8 vCPUs (AMD EPYC, Intel Xeon)."]}